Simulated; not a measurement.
{"series": "Diffusion of N along the Σ13 (431)[-111] symmetric tilt boundary of metals", "what_changes": "the host", "about": "These values are gathered from the members' own records, and the series may have further members that aren't given here. A pair of members is compared in the methods that have both. The methods disagree on it if two put it in opposite orders, each by more than any stated margin, and it's otherwise too close to tell if one is within that margin. Signs are counted likewise. A percentage is null where the mean size is within the margin. Agreement between methods doesn't show that they're right.", "quantities": [{"quantity": "activation energy in the easiest direction, in eV", "methods_and_checks": ["r²SCAN forms and saddles in the DFT code, from a learned potential's search, with the other methods as single points on those structures, scaled to their own lattices. They're at 0 K, with one defect in a small periodic cell. Each activation energy counts from the lowest state in its own cell, so a boundary that binds the mover can have a higher one than the crystal and still carry more. H, B, C, N and O were made to travel only as interstitials. This sort missed its lab check, of activation energies in metals. Differences between guests in one metal were off by 0.41 eV, or 148% of their measured size. Differences between metals' self-diffusion were off by 0.50 eV, or 54% of their measured size. Most guests' measurements are of the triple product, which includes segregation, and were compared with the route's top over the guest in the perfect crystal. The median of three of our higher-energy boundaries stood for a polycrystal. Each was taken in its easiest direction, though a real polycrystal needs the harder ones too."], "members": [{"member": "Cu (fcc)", "r²SCAN": 0.57, "PBEsol": 0.6, "RPBE": 0.44}, {"member": "Mo (bcc)", "r²SCAN": 0.9, "PBEsol": 0.92, "RPBE": 0.84}, {"member": "W (bcc)", "r²SCAN": 1.01, "PBEsol": 0.99, "RPBE": 0.92}], "agreement": {"margin": 0.05, "all methods": {"on_each_member's_sign": {"agree": 3, "disagree": 0}, "on_each_pair's_order": {"agree": 3, "disagree": 0}}, "PBEsol against r²SCAN": {"on_each_member's_sign": {"agree": 3, "disagree": 0}, "on_each_pair's_order": {"agree": 3, "disagree": 0}, "mean_difference": 0.01, "mean_absolute_difference_as_percent_of_the_mean_size": 2.8, "mean_absolute_difference_in_changes_between_members_as_percent_of_their_mean_size": 11.4}, "RPBE against r²SCAN": {"on_each_member's_sign": {"agree": 3, "disagree": 0}, "on_each_pair's_order": {"agree": 3, "disagree": 0}, "mean_difference": -0.0933, "mean_absolute_difference_as_percent_of_the_mean_size": 11.3, "mean_absolute_difference_in_changes_between_members_as_percent_of_their_mean_size": 15.9}}}, {"quantity": "segregation energy of the lowest state, in eV (negative where it's bound)", "methods_and_checks": ["r²SCAN forms and saddles in the DFT code, from a learned potential's search, with the other methods as single points on those structures, scaled to their own lattices. They're at 0 K, with one defect in a small periodic cell. Each activation energy counts from the lowest state in its own cell, so a boundary that binds the mover can have a higher one than the crystal and still carry more. H, B, C, N and O were made to travel only as interstitials. This sort missed its lab check, of activation energies in metals. Differences between guests in one metal were off by 0.41 eV, or 148% of their measured size. Differences between metals' self-diffusion were off by 0.50 eV, or 54% of their measured size. Most guests' measurements are of the triple product, which includes segregation, and were compared with the route's top over the guest in the perfect crystal. The median of three of our higher-energy boundaries stood for a polycrystal. Each was taken in its easiest direction, though a real polycrystal needs the harder ones too."], "members": [{"member": "Cu (fcc)", "r²SCAN": -0.75, "PBEsol": -0.76, "RPBE": -0.54}, {"member": "Mo (bcc)", "r²SCAN": -1.66, "PBEsol": -1.66, "RPBE": -1.52}, {"member": "W (bcc)", "r²SCAN": -2.48, "PBEsol": -2.4, "RPBE": -2.3}], "agreement": {"margin": 0.05, "all methods": {"on_each_member's_sign": {"agree": 3, "disagree": 0}, "on_each_pair's_order": {"agree": 3, "disagree": 0}}, "PBEsol against r²SCAN": {"on_each_member's_sign": {"agree": 3, "disagree": 0}, "on_each_pair's_order": {"agree": 3, "disagree": 0}, "mean_difference": 0.0233, "mean_absolute_difference_as_percent_of_the_mean_size": 1.8, "mean_absolute_difference_in_changes_between_members_as_percent_of_their_mean_size": 5.2}, "RPBE against r²SCAN": {"on_each_member's_sign": {"agree": 3, "disagree": 0}, "on_each_pair's_order": {"agree": 3, "disagree": 0}, "mean_difference": 0.177, "mean_absolute_difference_as_percent_of_the_mean_size": 10.8, "mean_absolute_difference_in_changes_between_members_as_percent_of_their_mean_size": 4.0}}}, {"quantity": "activation energy in the easiest direction less the perfect crystal's, in eV", "methods_and_checks": ["r²SCAN forms and saddles in the DFT code, from a learned potential's search, with the other methods as single points on those structures, scaled to their own lattices. They're at 0 K, with one defect in a small periodic cell. Each activation energy counts from the lowest state in its own cell, so a boundary that binds the mover can have a higher one than the crystal and still carry more. H, B, C, N and O were made to travel only as interstitials. This sort missed its lab check, of activation energies in metals. Differences between guests in one metal were off by 0.41 eV, or 148% of their measured size. Differences between metals' self-diffusion were off by 0.50 eV, or 54% of their measured size. Most guests' measurements are of the triple product, which includes segregation, and were compared with the route's top over the guest in the perfect crystal. The median of three of our higher-energy boundaries stood for a polycrystal. Each was taken in its easiest direction, though a real polycrystal needs the harder ones too."], "members": [{"member": "Cu (fcc)", "r²SCAN": -0.51, "PBEsol": -0.48, "RPBE": -0.42}, {"member": "Mo (bcc)", "r²SCAN": 0.11, "PBEsol": 0.13, "RPBE": 0.15}, {"member": "W (bcc)", "r²SCAN": 0.19, "PBEsol": 0.23, "RPBE": 0.24}], "agreement": {"margin": 0.05, "all methods": {"on_each_member's_sign": {"agree": 3, "disagree": 0}, "on_each_pair's_order": {"agree": 3, "disagree": 0}}, "PBEsol against r²SCAN": {"on_each_member's_sign": {"agree": 3, "disagree": 0}, "on_each_pair's_order": {"agree": 3, "disagree": 0}, "mean_difference": 0.03, "mean_absolute_difference_as_percent_of_the_mean_size": 11.1, "mean_absolute_difference_in_changes_between_members_as_percent_of_their_mean_size": 2.9}, "RPBE against r²SCAN": {"on_each_member's_sign": {"agree": 3, "disagree": 0}, "on_each_pair's_order": {"agree": 3, "disagree": 0}, "mean_difference": 0.06, "mean_absolute_difference_as_percent_of_the_mean_size": 22.2, "mean_absolute_difference_in_changes_between_members_as_percent_of_their_mean_size": 7.1}}}, {"quantity": "activation energy of that mover's dilute flux in the easiest direction less the perfect crystal's, in eV (with the segregation energy counted)", "methods_and_checks": ["r²SCAN forms and saddles in the DFT code, from a learned potential's search, with the other methods as single points on those structures, scaled to their own lattices. They're at 0 K, with one defect in a small periodic cell. Each activation energy counts from the lowest state in its own cell, so a boundary that binds the mover can have a higher one than the crystal and still carry more. H, B, C, N and O were made to travel only as interstitials. This sort missed its lab check, of activation energies in metals. Differences between guests in one metal were off by 0.41 eV, or 148% of their measured size. Differences between metals' self-diffusion were off by 0.50 eV, or 54% of their measured size. Most guests' measurements are of the triple product, which includes segregation, and were compared with the route's top over the guest in the perfect crystal. The median of three of our higher-energy boundaries stood for a polycrystal. Each was taken in its easiest direction, though a real polycrystal needs the harder ones too."], "members": [{"member": "Cu (fcc)", "r²SCAN": -1.26, "PBEsol": -1.25, "RPBE": -0.96}, {"member": "Mo (bcc)", "r²SCAN": -1.55, "PBEsol": -1.53, "RPBE": -1.37}, {"member": "W (bcc)", "r²SCAN": -2.3, "PBEsol": -2.17, "RPBE": -2.06}], "agreement": {"margin": 0.05, "all methods": {"on_each_member's_sign": {"agree": 3, "disagree": 0}, "on_each_pair's_order": {"agree": 3, "disagree": 0}}, "PBEsol against r²SCAN": {"on_each_member's_sign": {"agree": 3, "disagree": 0}, "on_each_pair's_order": {"agree": 3, "disagree": 0}, "mean_difference": 0.0533, "mean_absolute_difference_as_percent_of_the_mean_size": 3.1, "mean_absolute_difference_in_changes_between_members_as_percent_of_their_mean_size": 11.5}, "RPBE against r²SCAN": {"on_each_member's_sign": {"agree": 3, "disagree": 0}, "on_each_pair's_order": {"agree": 3, "disagree": 0}, "mean_difference": 0.24, "mean_absolute_difference_as_percent_of_the_mean_size": 14.1, "mean_absolute_difference_in_changes_between_members_as_percent_of_their_mean_size": 11.5}}}]}